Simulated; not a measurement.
{"formula": "Be2Cm2GeO7", "space_group": "P-42_1m", "property": "orbital make-up of the electronic states", "method": {"name": "r²SCAN, with Löwdin's projections of the states", "program": "our DFT code", "known_error": "In our tests on 61 crystals, our DFT code and VASP agreed within 0.05 eV on a centre and 1 point on a share nine times in ten, but another choice of orbitals often changes a share by 10 to 60% of itself, and typically moves a centre by 0.1 eV, or by 0.3 for an early metal's d and 0.7 for a metal's p."}, "notes": ["Our DFT code projects the states on free atoms' orbitals, made orthogonal by Löwdin's method, and our own script averages over energy, so counts and shares are approximate.", "A shell's centre is the mean energy of the middle 80% of its filled states, over all its element's atoms, and its marks are the means around their 10% and 90% points. Its count includes its share of the bonds, so a formally empty shell has one too.", "What a shell has below the lowest energy that is counted, as in the 2s bands of N, O and F, is left out, so its count can be short.", "Energies are from the valence-band top, and states are counted down to −12 eV, or −17 for Ge 4s. A shell may have gaps between its marks, so its centre is a mean and needn't be a level. Weight in a distant band can pull a mark far out, and the centre too.", "In reality the 5f states of Cm are much changed by spin–orbit coupling and by correlation, which are left out, so their figures are only a rough guide.", "The shares of the highest filled and the lowest empty state are means over any states that are degenerate with them. Those within 0.3 eV can differ, since a flatter band nearby can outweigh that state.", "The d shell of Cm is wide enough to take in part of the neighbours' states, so its weight in the filled states can be too high.", "The remaining notes are on the crystal's structure and ground state.", "Nearly all the compounds of Cm from which the hull is built are copies of like elements' compounds, so a missing competing phase is likelier than usual.", "The gap in r²SCAN is typically 20 to 30% too narrow, by our tests.", "With spin–orbit coupling a gap in r²SCAN is usually too narrow, so it needn't be nearer the real one than the gap without.", "r²SCAN can choose the wrong magnetic order, or give one to a crystal that really has none."], "caution": "Some of these results are doubtful; see the notes after them.", "values": {"filled_shells": {"Cm 6d": {"electrons_per_atom": 1.1, "centre_eV": -3.19, "lower_mark_eV": -5.5, "upper_mark_eV": -1.2}, "Cm 5f": {"electrons_per_atom": 7.1, "centre_eV": -0.8, "lower_mark_eV": -2.1, "upper_mark_eV": -0.3}, "Ge 4s": {"electrons_per_atom": 0.5, "centre_eV": -8.07, "lower_mark_eV": -8.4, "upper_mark_eV": -6.2}, "Ge 4p": {"electrons_per_atom": 1.0, "centre_eV": -5.19, "lower_mark_eV": -6.2, "upper_mark_eV": -3.4}, "O 2p": {"electrons_per_atom": 4.9, "centre_eV": -3.07, "lower_mark_eV": -5.6, "upper_mark_eV": -1.2}}, "shares_within_0.3_eV_of_the_valence_band_top_percent": {"Cm 5f": 62, "O 2p": 34, "Cm 6d": 2, "the rest": 2}, "shares_within_0.3_eV_of_the_conduction_band_bottom_percent": {"Cm 5f": 33, "Cm 6d": 8, "O 2p": 6, "Ge 4s": 5, "the rest": 47}, "shares_of_the_highest_filled_state_percent": {"Cm 5f": 57, "O 2p": 38, "Cm 6d": 2, "the rest": 2}, "shares_of_the_lowest_empty_state_percent": {"Cm 6d": 9, "Ge 4s": 8, "O 2p": 6, "Cm 5f": 3, "the rest": 73}}, "structure": {"cell": {"a": 7.549, "c": 4.882}, "sites": [["Be", "4e", 0.1342, 0.6342, 0.0417], ["Cm", "4e", 0.3412, 0.8412, 0.4958], ["Ge", "2a", 0, 0, 0], ["O", "2c", 0, 0.5, 0.1713], ["O", "4e", 0.1426, 0.6426, 0.7184], ["O", "8f", 0.0786, 0.8273, 0.2055]], "relaxed_in": "r²SCAN", "starting_structure": "a guess, made by putting other elements into another crystal's structure, with its cell estimated from like compounds, by learned potentials and a fit to DFT's volumes"}, "ground_state": {"method": "r²SCAN", "program": "our DFT code", "energy_above_hull_meV_per_atom": 0, "magnetic_order": "antiferromagnetic"}, "notes_on_the_results": {"notes": ["The rest of the states lies in shells that aren't named, such as most elements' outer s, or in no orbital, as between the atoms. At the conduction-band bottom it is so large that the named shells are a poor description. Most metals' empty p shells aren't projected on, so their neighbours' counts and shares take in part of that weight."]}, "run_times": {"this_property": ["Our DFT code, r²SCAN single point with density of states (24 atoms, 80 k-points, 768-point k-mesh for the density of states, spin-polarised): 5.1 min on 16 vCPUs (Intel Xeon)."]}}